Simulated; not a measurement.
{"material": "Pnma LaAsTe(001) on C2/c MgGeO₃(110)", "family": "junctions of semiconductors and insulators", "design": {"substrate": "MgGeO3", "film": "LaAsTe", "fit": 1}, "method": "One abrupt interface between two stoichiometric slabs in vacuum, at 0 K, with the film strained to the substrate. Indices are on the axes of each space group's standard setting. Each crystal was relaxed beforehand in r²SCAN+rVV10 in VASP. The learned potential PET-MAD ranked its faces and endings, and with D3 chose the arrangement, and but for magnetic metals and some other magnets set the film's thinning and inner displacements and each slab's far face, which DFT holds as they are. r²SCAN+rVV10 in our DFT code (PAW, 480 eV, dipole correction) relaxed up to 6 Å on each side of the interface, and the same atoms of each slab alone, for up to three pairs of endings. The values are those of the pair with the highest work of separation less the cost of its two cuts, which is the potential's less what the bare slabs gain in DFT. Band edges are those of the unstrained bulk crystals in HSE06, plus any spin–orbit shift from r²SCAN in VASP, lined up by the atoms' potentials in each slab's middle, and followed to the interface along any field there.", "check_against_measurements": {"summary": "The valence offsets were compared with published measurements on 103 pairs, whatever face was measured, and the conduction offsets on 40, many of them derived from measured gaps. They were 0.91 and 0.93 eV off (root mean square). Half of the valence offsets were within 0.38 eV, but 19 missed by over 1 eV, and the worst by 3.9 eV. Sorted afterwards, those with a face that is said to be made neutral by a partly filled plane, or with a warning of a field, did no better than predicting no change, and those with a gap of over 6 eV were about 1.2 eV off. The work and the dipole are unchecked. About a fifth of the library was added after this comparison: most of its magnets, ordered alloys and semimetals, every crystal of over 24 atoms, and those with Pr, Nd or a noble gas.", "properties": {"valence offset": {"bar": "missed, with a mean error in a change of 0.92 eV, against a bar of 0.35 and 1.76 for predicting no change", "least_change_taken_as_resolved": "0.95 eV"}, "conduction offset": {"bar": "missed, with a mean error in a change of 0.70 eV, against a bar of 0.35 and 1.42 for predicting no change", "least_change_taken_as_resolved": "0.95 eV"}}}, "warnings": ["Spin–orbit coupling may close or invert LaAsTe's gap, which these edges don't allow for, so they may be out by a few tenths of an eV.", "Nothing tests how far the two crystals would react in time, or whether this interface could be grown. Other faces, endings or oxygen contents can give very different values."], "caution": "Some of these results are doubtful; see the notes after them.", "substrate": {"formula": "MgGeO3", "space_group": "C2/c", "lattice_lengths_A": [9.559, 8.865, 5.145], "face": "(110)", "cells_in_the_ending": 1, "outer_planes_before_relaxing": "O, MgO at 0.6 Å, GeO at 1.2 Å, MgO at 1.6 Å", "on_the_relaxed_bare_face": "each element's outermost atom lies at a depth of 0.0 Å for O, 0.7 Å for Mg and 1.0 Å for Ge", "hse06_gap_eV": 4.59, "r2scan_rvv10_gap_without_spin_orbit_coupling_eV": 3.4, "spin_orbit_coupling_included": true, "bare_ionisation_energy_eV": 8.16, "bare_electron_affinity_eV": 3.58}, "film": {"formula": "LaAsTe", "space_group": "Pnma", "lattice_lengths_A": [7.898, 4.183, 10.36], "face": "(001)", "cells_in_the_ending": 1, "outer_planes_before_relaxing": "LaTe, As at 1.2 Å, As at 2.0 Å", "on_the_relaxed_bare_face": "each element's outermost atom lies at a depth of 0.0 Å for Te, 0.5 Å for La and 1.2 Å for As", "note": "The lattice lengths are the unstrained crystal's, and the bare levels the strained film's.", "hse06_gap_eV": 0.46, "r2scan_rvv10_gap_without_spin_orbit_coupling_eV": 0.27, "spin_orbit_coupling_included": true, "bare_ionisation_energy_eV": 4.17, "bare_electron_affinity_eV": 3.72}, "fit": "3 cells of LaAsTe(001) on 3 of MgGeO₃(110), with [100] along [1-12], in 99.7 Å² and 270 atoms; the film is strained by +4.2% and −3.4% in the plane and +0.2% along its normal", "values": {"valence_offset_eV": 4.19, "conduction_offset_eV": 0.06, "work_of_separation_J_per_m2": 0.73, "shortest_distance_across_A": 2.42, "interface_dipole_eV": 0.2, "alignment": "between types I and II, as the two conduction edges are nearly level"}, "standard_errors": {"valence_offset_eV": 0.2, "conduction_offset_eV": 0.2, "interface_dipole_eV": 0.2}, "definitions": {"valence_offset_eV": "The film's valence edge less the substrate's.", "conduction_offset_eV": "The film's conduction edge less the substrate's.", "work_of_separation_J_per_m2": "The energy to part the interface into two relaxed slabs, with the film still strained.", "shortest_distance_across_A": "The shortest distance between an atom of the substrate and one of the film.", "interface_dipole_eV": "How far joining raises the film's levels against the substrate's, from where a common vacuum level puts them.", "standard_errors": "Rough allowances for tied endings, a field in a slab, charge in r²SCAN's bands or a semimetal's gap on the k-mesh. They aren't statistical, and leave out the method's own error."}, "search": ["the learned potential PET-MAD, with D3's dispersion, relaxed 32 placings, and has a work of separation of 0.79 J/m² for this one", "MgGeO₃ ends, before relaxing and in one cell of its face, in O, MgO at 0.6 Å, GeO at 1.2 Å, MgO at 1.6 Å", "LaAsTe ends, before relaxing and in one cell of its face, in LaTe, As at 1.2 Å, As at 2.0 Å"], "other_endings": [], "bonding": "shortest distance across 2.42 Å (La–O, the film's atom first); contacts within 1.17 times their covalent radii and 0.7 Å of both atoms' shortest: La–O 4.0 per nm² at 2.42–3.08 Å, Te–Mg 1.0 per nm² at 2.73 Å", "structure": {"cell_A": [[4.278, 6.461, 0.0], [-11.158, 6.461, 0.0], [0.0, 0.0, 60.48]], "symbols": "O Mg O Ge O Mg O O Ge O O Ge O O Mg O Ge O Mg O O Mg O Ge O Mg O O Ge O O Ge O O Mg O Ge O Mg O O Mg O Ge O Mg O O Ge O O Ge O O Mg O Ge O Mg O O Mg O Ge O Mg O O Ge O O Ge O O Mg O Ge O Mg O O Mg O Ge O Mg O O Ge O O Ge O O Mg O Ge O Mg O O Mg O Ge O Mg O O Ge O O Ge O O Mg O Ge O Mg O O Mg O Ge O Mg O O Ge O O Ge O O Mg O Ge O Mg O O Mg O Ge O Mg O O Ge O O Ge O O Mg O Ge O Mg O O Mg O Ge O Mg O O Ge O O Ge O O Mg O Ge O Mg O La Te As As Te La La Te As As Te La La Te As As Te La La Te As As Te La La Te As As Te La La Te As As Te La La Te As As Te La La Te As As Te La La Te As As Te La La Te As As Te La La Te As As Te La La Te As As Te La La Te As As Te La La Te As As Te La La Te As As Te La", "substrate_atoms": 180, "positions_from_the_learned_potential_A": [[-6.72, 6.32, 7.64], [-2.28, 7.99, 8.3], [-3.03, 9.89, 8.27], [-6.63, 4.98, 8.67], [-4.0, 7.48, 9.0], [-4.66, 9.32, 9.43], [-5.78, 11.16, 9.25], [-1.26, 8.43, 9.94], [-9.21, 6.11, 10.03], [-7.52, 5.46, 10.23], [-3.72, 9.28, 11.24], [-2.02, 8.7, 11.44], [-4.78, 6.4, 11.56], [-6.3, 10.12, 12.12], [-6.48, 5.56, 12.18], [-2.13, 7.45, 12.64], [-4.61, 9.87, 12.69], [-8.14, 4.87, 13.1], [-3.89, 6.66, 13.4], [-4.71, 8.56, 13.82], [-6.51, 12.34, 14.15], [-1.31, 7.77, 14.58], [-2.21, 9.57, 14.87], [-6.6, 11.04, 15.31], [-3.07, 6.98, 15.31], [-3.89, 8.86, 15.73], [-4.9, 10.77, 15.86], [-5.57, 7.96, 16.39], [-8.31, 5.74, 16.54], [-6.61, 5.17, 16.78], [-2.87, 8.88, 17.64], [-1.17, 8.31, 17.88], [-9.06, 6.09, 18.04], [-5.45, 9.75, 18.56], [-6.46, 11.66, 18.7], [-1.27, 7.08, 19.11], [-3.75, 9.48, 19.11], [-7.27, 4.49, 19.55], [-8.17, 6.28, 19.85], [-3.84, 8.18, 20.27], [-5.64, 11.96, 20.6], [-5.59, 7.4, 21.03], [-1.35, 9.17, 21.32], [-5.73, 10.65, 21.72], [-2.22, 6.59, 21.81], [-3.03, 8.48, 22.17], [-4.06, 10.4, 22.38], [-4.71, 7.65, 22.87], [-7.43, 5.37, 23.01], [-6.62, 11.25, 23.19], [-1.99, 8.48, 24.11], [-5.46, 7.94, 24.37], [-8.15, 5.67, 24.55], [-4.59, 9.34, 25.17], [-5.6, 11.26, 24.97], [-5.49, 6.58, 25.42], [-2.85, 9.05, 25.58], [-6.42, 4.07, 26.1], [-7.18, 6.1, 26.28], [-2.69, 7.82, 26.8], [3.57, 6.32, 7.64], [-7.42, 7.99, 8.3], [-8.18, 9.89, 8.27], [-7.5, 11.44, 8.67], [-9.14, 7.48, 9.0], [1.35, 2.86, 9.43], [0.24, 4.7, 9.25], [-6.4, 8.43, 9.94], [1.08, 6.11, 10.03], [2.77, 5.46, 10.23], [-8.86, 9.28, 11.24], [-7.17, 8.7, 11.44], [-9.93, 6.4, 11.56], [-0.29, 3.66, 12.12], [-7.35, 12.02, 12.18], [-7.27, 7.45, 12.64], [1.4, 3.4, 12.69], [2.15, 4.87, 13.1], [-9.03, 6.66, 13.4], [1.31, 2.1, 13.82], [-0.5, 5.88, 14.15], [-6.46, 7.77, 14.58], [-7.35, 9.57, 14.87], [-0.59, 4.58, 15.31], [-8.21, 6.98, 15.31], [-9.03, 8.86, 15.73], [1.11, 4.31, 15.86], [0.44, 1.5, 16.39], [1.98, 5.74, 16.54], [-7.47, 11.63, 16.78], [-8.02, 8.88, 17.64], [-6.32, 8.31, 17.88], [1.23, 6.09, 18.04], [0.57, 3.29, 18.56], [-0.45, 5.2, 18.7], [-6.41, 7.08, 19.11], [-8.89, 9.48, 19.11], [-8.14, 10.95, 19.55], [2.13, 6.28, 19.85], [-8.98, 8.18, 20.27], [0.37, 5.5, 20.6], [0.42, 0.93, 21.03], [-6.49, 9.19, 21.31], [0.25, 4.18, 21.71], [-7.35, 6.61, 21.82], [-8.16, 8.51, 22.17], [1.94, 3.92, 22.3], [-9.83, 7.67, 22.86], [2.84, 5.33, 22.95], [-0.63, 4.74, 23.19], [-7.11, 8.7, 24.17], [0.62, 1.53, 24.38], [2.08, 5.57, 24.48], [1.46, 2.93, 25.17], [0.32, 4.72, 24.97], [-10.58, 6.62, 25.41], [-7.97, 9.17, 25.72], [-7.26, 10.71, 26.31], [3.14, 6.11, 26.0], [-7.67, 7.95, 26.82], [-1.58, 6.32, 7.64], [-1.41, 1.53, 8.3], [-2.16, 3.43, 8.27], [-1.49, 4.98, 8.67], [1.15, 7.48, 9.0], [-3.79, 2.86, 9.43], [-4.91, 4.7, 9.25], [-0.39, 1.97, 9.94], [-4.07, 6.11, 10.03], [-2.38, 5.46, 10.23], [-2.85, 2.82, 11.24], [-1.16, 2.24, 11.44], [0.36, 6.4, 11.56], [-5.44, 3.66, 12.12], [-1.33, 5.56, 12.18], [-1.26, 0.99, 12.64], [-3.75, 3.4, 12.69], [-3.0, 4.87, 13.1], [1.26, 6.66, 13.4], [0.44, 8.56, 13.82], [-5.64, 5.88, 14.15], [-0.45, 1.31, 14.58], [-1.34, 3.11, 14.87], [-5.73, 4.58, 15.31], [2.08, 6.98, 15.31], [-3.02, 2.4, 15.73], [-4.03, 4.31, 15.86], [-0.42, 7.96, 16.39], [-3.16, 5.74, 16.54], [-1.46, 5.17, 16.78], [-2.01, 2.42, 17.64], [-0.31, 1.85, 17.88], [-3.91, 6.09, 18.04], [-4.58, 3.29, 18.56], [-5.59, 5.2, 18.7], [-0.4, 0.62, 19.11], [-2.88, 3.01, 19.11], [-2.13, 4.49, 19.55], [-3.02, 6.28, 19.85], [1.31, 8.18, 20.27], [-4.77, 5.5, 20.6], [-0.45, 7.4, 21.03], [-0.5, 2.71, 21.32], [-4.88, 4.18, 21.72], [2.94, 6.61, 21.79], [-2.17, 2.02, 22.19], [-3.2, 3.92, 22.34], [0.46, 7.55, 22.87], [-2.33, 5.34, 23.01], [-5.76, 4.74, 23.19], [-1.11, 2.06, 24.24], [-0.29, 7.86, 24.37], [-3.05, 5.6, 24.55], [-3.75, 2.85, 25.08], [-4.81, 4.74, 25.02], [-0.38, 6.55, 25.51], [-2.06, 2.62, 25.72], [-1.25, 4.08, 26.11], [-2.11, 5.95, 26.27], [2.09, 7.61, 26.68], [0.17, 2.09, 52.25], [-5.96, 12.09, 52.84], [1.88, 4.58, 51.58], [-8.18, 8.93, 50.69], [-0.29, 1.34, 49.29], [-6.59, 11.19, 49.54], [-8.74, 8.02, 47.47], [1.91, 4.7, 47.42], [-6.01, 12.12, 46.24], [-0.27, 1.45, 45.46], [-8.2, 8.87, 44.29], [2.46, 5.55, 44.23], [0.31, 2.32, 42.28], [-6.06, 12.1, 42.22], [1.87, 4.68, 41.05], [-8.16, 8.9, 40.27], [-0.22, 1.47, 39.1], [-6.6, 11.25, 39.04], [-8.74, 8.02, 37.09], [1.91, 4.7, 37.03], [-6.01, 12.12, 35.86], [-0.27, 1.45, 35.07], [-8.2, 8.87, 33.9], [2.46, 5.55, 33.85], [0.2, 2.29, 31.96], [-6.09, 12.08, 31.91], [1.66, 4.63, 30.57], [-8.9, 8.76, 29.83], [0.04, 1.37, 28.65], [-6.77, 10.75, 28.96], [-3.55, 4.24, 52.25], [1.48, 7.78, 52.84], [-1.84, 6.73, 51.58], [-0.74, 4.62, 50.69], [-4.01, 3.49, 49.29], [0.85, 6.88, 49.54], [-1.3, 3.72, 47.47], [-1.81, 6.85, 47.42], [1.43, 7.82, 46.24], [-3.99, 3.6, 45.46], [-0.76, 4.57, 44.29], [-1.26, 7.7, 44.23], [-3.41, 4.47, 42.28], [1.38, 7.8, 42.22], [-1.85, 6.83, 41.05], [-0.72, 4.59, 40.27], [-3.94, 3.62, 39.1], [0.84, 6.95, 39.04], [-1.3, 3.72, 37.09], [-1.81, 6.85, 37.03], [1.43, 7.82, 35.86], [-3.99, 3.6, 35.07], [-0.76, 4.57, 33.9], [-1.26, 7.7, 33.85], [-3.38, 4.52, 31.81], [1.39, 7.86, 31.93], [-1.7, 6.83, 30.68], [-0.76, 4.75, 29.69], [-3.88, 3.8, 28.48], [1.07, 7.26, 28.84], [-7.27, 6.4, 52.25], [-2.24, 9.93, 52.84], [-5.56, 8.88, 51.58], [-4.46, 6.77, 50.69], [-7.73, 5.64, 49.29], [-2.87, 9.04, 49.54], [-5.02, 5.87, 47.47], [-5.52, 9.0, 47.42], [-2.29, 9.97, 46.24], [-7.71, 5.76, 45.46], [-4.48, 6.72, 44.29], [-4.98, 9.85, 44.23], [-7.13, 6.62, 42.28], [-2.34, 9.95, 42.22], [-5.57, 8.99, 41.05], [-4.44, 6.74, 40.27], [-7.66, 5.77, 39.1], [-2.88, 9.1, 39.04], [-5.02, 5.87, 37.09], [-5.52, 9.0, 37.03], [-2.29, 9.97, 35.86], [-7.71, 5.76, 35.07], [-4.48, 6.72, 33.9], [-4.98, 9.85, 33.85], [-7.15, 6.71, 31.75], [-2.22, 10.08, 31.98], [-5.26, 8.81, 30.67], [-4.27, 6.79, 29.86], [-8.12, 5.51, 28.79], [-2.64, 9.16, 28.86]], "relaxed_positions_A": [[-6.72, 6.32, 7.64], [-2.28, 7.99, 8.3], [-3.03, 9.89, 8.27], [-6.63, 4.98, 8.67], [-4.0, 7.48, 9.0], [-4.66, 9.32, 9.43], [-5.78, 11.16, 9.25], [-1.26, 8.43, 9.94], [-9.21, 6.11, 10.03], [-7.52, 5.46, 10.23], [-3.72, 9.28, 11.24], [-2.02, 8.7, 11.44], [-4.78, 6.4, 11.56], [-6.3, 10.12, 12.12], [-6.48, 5.56, 12.18], [-2.13, 7.45, 12.64], [-4.61, 9.87, 12.69], [-8.14, 4.87, 13.1], [-3.89, 6.66, 13.4], [-4.71, 8.56, 13.82], [-6.51, 12.34, 14.15], [-1.31, 7.77, 14.58], [-2.21, 9.57, 14.87], [-6.6, 11.04, 15.31], [-3.07, 6.98, 15.31], [-3.89, 8.86, 15.73], [-4.9, 10.77, 15.86], [-5.57, 7.96, 16.39], [-8.31, 5.74, 16.54], [-6.61, 5.17, 16.78], [-2.87, 8.88, 17.64], [-1.17, 8.31, 17.88], [-9.06, 6.09, 18.04], [-5.45, 9.75, 18.56], [-6.46, 11.66, 18.7], [-1.27, 7.08, 19.11], [-3.75, 9.48, 19.11], [-7.27, 4.49, 19.55], [-8.17, 6.28, 19.85], [-3.84, 8.18, 20.27], [-5.64, 11.96, 20.6], [-5.59, 7.4, 21.03], [-1.35, 9.18, 21.29], [-5.73, 10.65, 21.73], [-2.22, 6.58, 21.8], [-3.02, 8.47, 22.19], [-4.05, 10.39, 22.34], [-4.72, 7.65, 22.84], [-7.43, 5.35, 23.0], [-6.62, 11.25, 23.18], [-2.0, 8.48, 24.08], [-5.48, 7.93, 24.35], [-8.17, 5.66, 24.52], [-4.6, 9.33, 25.13], [-5.61, 11.26, 25.01], [-5.51, 6.57, 25.4], [-2.87, 9.04, 25.56], [-6.46, 4.07, 26.08], [-7.19, 6.08, 26.26], [-2.69, 7.82, 26.79], [3.57, 6.32, 7.64], [-7.42, 7.99, 8.3], [-8.18, 9.89, 8.27], [-7.5, 11.44, 8.67], [-9.14, 7.48, 9.0], [1.35, 2.86, 9.43], [0.24, 4.7, 9.25], [-6.4, 8.43, 9.94], [1.08, 6.11, 10.03], [2.77, 5.46, 10.23], [-8.86, 9.28, 11.24], [-7.17, 8.7, 11.44], [-9.93, 6.4, 11.56], [-0.29, 3.66, 12.12], [-7.35, 12.02, 12.18], [-7.27, 7.45, 12.64], [1.4, 3.4, 12.69], [2.15, 4.87, 13.1], [-9.03, 6.66, 13.4], [1.31, 2.1, 13.82], [-0.5, 5.88, 14.15], [-6.46, 7.77, 14.58], [-7.35, 9.57, 14.87], [-0.59, 4.58, 15.31], [-8.21, 6.98, 15.31], [-9.03, 8.86, 15.73], [1.11, 4.31, 15.86], [0.44, 1.5, 16.39], [1.98, 5.74, 16.54], [-7.47, 11.63, 16.78], [-8.02, 8.88, 17.64], [-6.32, 8.31, 17.88], [1.23, 6.09, 18.04], [0.57, 3.29, 18.56], [-0.45, 5.2, 18.7], [-6.41, 7.08, 19.11], [-8.89, 9.48, 19.11], [-8.14, 10.95, 19.55], [2.13, 6.28, 19.85], [-8.98, 8.18, 20.27], [0.37, 5.5, 20.6], [0.42, 0.93, 21.03], [-6.49, 9.2, 21.28], [0.25, 4.18, 21.72], [-7.35, 6.6, 21.8], [-8.15, 8.5, 22.2], [1.95, 3.93, 22.28], [-9.85, 7.69, 22.84], [2.83, 5.34, 22.95], [-0.63, 4.74, 23.18], [-7.12, 8.7, 24.13], [0.6, 1.53, 24.37], [2.08, 5.59, 24.47], [1.46, 2.95, 25.13], [0.32, 4.74, 24.98], [-10.59, 6.62, 25.39], [-7.98, 9.17, 25.69], [-7.27, 10.71, 26.27], [3.13, 6.11, 26.02], [-7.72, 7.9, 26.74], [-1.58, 6.32, 7.64], [-1.41, 1.53, 8.3], [-2.16, 3.43, 8.27], [-1.49, 4.98, 8.67], [1.15, 7.48, 9.0], [-3.79, 2.86, 9.43], [-4.91, 4.7, 9.25], [-0.39, 1.97, 9.94], [-4.07, 6.11, 10.03], [-2.38, 5.46, 10.23], [-2.85, 2.82, 11.24], [-1.16, 2.24, 11.44], [0.36, 6.4, 11.56], [-5.44, 3.66, 12.12], [-1.33, 5.56, 12.18], [-1.26, 0.99, 12.64], [-3.75, 3.4, 12.69], [-3.0, 4.87, 13.1], [1.26, 6.66, 13.4], [0.44, 8.56, 13.82], [-5.64, 5.88, 14.15], [-0.45, 1.31, 14.58], [-1.34, 3.11, 14.87], [-5.73, 4.58, 15.31], [2.08, 6.98, 15.31], [-3.02, 2.4, 15.73], [-4.03, 4.31, 15.86], [-0.42, 7.96, 16.39], [-3.16, 5.74, 16.54], [-1.46, 5.17, 16.78], [-2.01, 2.42, 17.64], [-0.31, 1.85, 17.88], [-3.91, 6.09, 18.04], [-4.58, 3.29, 18.56], [-5.59, 5.2, 18.7], [-0.4, 0.62, 19.11], [-2.88, 3.01, 19.11], [-2.13, 4.49, 19.55], [-3.02, 6.28, 19.85], [1.31, 8.18, 20.27], [-4.77, 5.5, 20.6], [-0.45, 7.4, 21.03], [-0.5, 2.72, 21.3], [-4.87, 4.18, 21.73], [2.94, 6.6, 21.78], [-2.16, 2.02, 22.23], [-3.19, 3.92, 22.32], [0.44, 7.56, 22.85], [-2.33, 5.34, 23.02], [-5.75, 4.73, 23.2], [-1.14, 2.05, 24.24], [-0.3, 7.85, 24.37], [-3.05, 5.61, 24.54], [-3.75, 2.85, 25.03], [-4.8, 4.73, 25.09], [-0.41, 6.55, 25.49], [-2.09, 2.62, 25.75], [-1.24, 4.08, 26.07], [-2.13, 5.92, 26.32], [2.03, 7.59, 26.67], [0.2, 2.18, 52.21], [-5.93, 12.18, 52.8], [1.91, 4.67, 51.54], [-8.15, 9.02, 50.65], [-0.26, 1.43, 49.25], [-6.56, 11.28, 49.5], [-8.71, 8.12, 47.43], [1.94, 4.79, 47.38], [-5.98, 12.22, 46.2], [-0.24, 1.54, 45.42], [-8.17, 8.97, 44.25], [2.49, 5.64, 44.19], [0.34, 2.41, 42.24], [-6.03, 12.2, 42.18], [1.9, 4.77, 41.01], [-8.13, 8.99, 40.23], [-0.19, 1.56, 39.06], [-6.57, 11.35, 39.0], [-8.71, 8.12, 37.05], [1.94, 4.79, 36.99], [-5.98, 12.22, 35.82], [-0.24, 1.54, 35.03], [-8.17, 8.97, 33.86], [2.49, 5.64, 33.81], [0.25, 2.39, 31.92], [-6.05, 12.2, 31.89], [1.64, 4.72, 30.51], [-8.88, 8.83, 29.7], [0.03, 1.5, 28.61], [-6.71, 10.89, 29.05], [-3.52, 4.33, 52.21], [1.51, 7.87, 52.8], [-1.81, 6.82, 51.54], [-0.71, 4.71, 50.65], [-3.98, 3.58, 49.25], [0.88, 6.98, 49.5], [-1.27, 3.81, 47.43], [-1.77, 6.94, 47.38], [1.46, 7.91, 46.2], [-3.96, 3.69, 45.42], [-0.73, 4.66, 44.25], [-1.23, 7.79, 44.19], [-3.38, 4.56, 42.24], [1.41, 7.89, 42.18], [-1.82, 6.92, 41.01], [-0.69, 4.68, 40.23], [-3.91, 3.71, 39.06], [0.87, 7.04, 39.0], [-1.27, 3.81, 37.05], [-1.77, 6.94, 36.99], [1.46, 7.91, 35.82], [-3.96, 3.69, 35.03], [-0.73, 4.66, 33.86], [-1.23, 7.79, 33.81], [-3.35, 4.62, 31.82], [1.44, 7.96, 31.9], [-1.68, 6.94, 30.66], [-0.78, 4.82, 29.65], [-3.85, 3.94, 28.31], [1.01, 7.33, 28.85], [-7.24, 6.49, 52.21], [-2.21, 10.03, 52.8], [-5.53, 8.98, 51.54], [-4.43, 6.87, 50.65], [-7.7, 5.74, 49.25], [-2.84, 9.13, 49.5], [-4.99, 5.96, 47.43], [-5.49, 9.1, 47.38], [-2.26, 10.06, 46.2], [-7.67, 5.85, 45.42], [-4.45, 6.81, 44.25], [-4.95, 9.94, 44.19], [-7.1, 6.72, 42.24], [-2.31, 10.04, 42.18], [-5.54, 9.08, 41.01], [-4.41, 6.84, 40.23], [-7.63, 5.87, 39.06], [-2.85, 9.19, 39.0], [-4.99, 5.96, 37.05], [-5.49, 9.1, 36.99], [-2.26, 10.06, 35.82], [-7.67, 5.85, 35.03], [-4.45, 6.81, 33.86], [-4.95, 9.94, 33.81], [-7.12, 6.78, 31.76], [-2.17, 10.17, 31.92], [-5.24, 8.87, 30.66], [-4.24, 6.84, 29.82], [-8.1, 5.63, 28.79], [-2.69, 9.24, 28.83]], "largest_force_eV_per_A": 0.076}, "notes_on_the_results": {"warnings": ["In r²SCAN's narrower gaps the two crystals' bands overlap, so charge that passes between them may make the offsets too small."]}, "run_times": ["structure search with the learned potential PET-MAD and D3 (270 atoms): 515 s on 16 vCPUs (AMD EPYC).", "r²SCAN+rVV10 potentials and edges of a bulk crystal in our DFT code, 2 runs (12 to 20 atoms): 7 to 10 s each on 16 vCPUs (AMD EPYC, Intel Xeon).", "HSE06 band edges of a bulk crystal in our DFT code, 2 runs (12 to 20 atoms): 10 to 24 s each on 16 vCPUs (AMD EPYC).", "r²SCAN+rVV10 relaxation of a slab in our DFT code, 3 runs (90 to 270 atoms): 124 to 1,212 s each on 16 vCPUs (AMD EPYC).", "r²SCAN+rVV10 single point of a slab in our DFT code (270 atoms): 344 s on 60 vCPUs (AMD EPYC).", "r²SCAN+rVV10 single point of a slab in our DFT code, 2 runs (90 to 180 atoms): 102 to 112 s each on 16 vCPUs (AMD EPYC)."]}